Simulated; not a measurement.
{"property": "segregation of a dopant, solute or vacancy to a planar fault", "host": "InAs", "host_structure": "zinc-blende", "fault": "intrinsic stacking fault on (1 1 1)", "guest": "Sb on a site of As, neutral", "series": ["Guests on sites of As at the intrinsic stacking fault on (1 1 1) in zinc-blende InAs"], "definition": "A segregation energy is that of the cell with the guest at a site, less that with it at the reference, 13.7 Å from the fault's middle. A negative one means that the fault binds the guest. The record is for this charge alone, which needn't be the stable one.", "method": "r²SCAN in VASP 6.6.1, with plane waves and PAW, in a fixed periodic cell of 192 sites, in which the faults lie 28 Å apart and the guest 15.0 Å from its images. The learned potential PET-MAD, which knows no charge, relaxed 20 starts, with the guest or its neighbours pushed off each site. r²SCAN relaxed every atom, from each ideal site, shaken and without symmetry. It took the PAW files As, In and Sb_GW, and our own optimiser moved the atoms. Any Bader charges are critic2's, on VASP's grid, and any moments are within the PAW spheres. The plane waves had a cutoff of 350 eV, with Gaussian smearing of 0.01 eV, and energies are taken to zero width. The k-mesh was 2×2×1, shifted off Γ. Each final structure was run with and without spin, unless it had closed shells and a gap of over 0.4 eV, and the lower state kept. HSE06 and PBEsol repeated the main sites as single points on r²SCAN's structures, at 350 and 350 eV. The structures were scaled by 0.999 for PBEsol, which brings the pure host to that functional's own volume. HSE06 began from r²SCAN's spin, at the one k-point (¼, ¼, ¼) and with a coarser grid for the orbitals, and its energies add r²SCAN's change from those to its own mesh and grid. There is no spin–orbit coupling, and no vibration or temperature. Neighbours are listed out to 3.24 Å, or to 1.22 times the nearest one's distance if that is more. The clean fault's and the perfect crystal's values are from smaller cells, with their own meshes and cutoffs.", "known_errors": "No segregation energy has been checked against a measurement. Wider or longer cells moved ten guests' energies by 0.003 eV (3%) on average, and at most by 0.019. A search with about three times the starts, and harder shakes, changed one of 32 cases drawn at random by over 0.01 eV: an interstitial H, by 0.08. None of those guests had a lone pair. Any checks and tests that are quoted were made in another program, our DFT code, on like cells. On 33 cases in semiconductors, the two programs' segregation energies differed on average by 0.005 eV (2%) in r²SCAN and 0.004 (2%) in HSE06, and at most by 0.04 of 1.5 eV.", "segregation_energy_on_the_site_nearest_the_fault's_middle_eV": {"r2SCAN": -0.007, "HSE06": -0.005, "PBEsol": -0.007}, "agreement": "Every method is within 0.01 of zero.", "sites": [{"height_ang": -0.44, "segregation_energy_eV": {"r2SCAN": -0.007, "HSE06": -0.005, "PBEsol": -0.007}, "r2SCAN": {"without_the_guest": {"stacking": "hexagonal", "neighbours_ang": "3 In at 2.656, 1 In at 2.663"}, "neighbours_ang": "3 In at 2.791, 1 In at 2.796", "move_off_the_site_ang": 0.01, "bader_charge_e": -0.5, "gap_on_a_mesh_that_misses_the_band_edges_eV": 1.25}}, {"height_ang": 3.11, "segregation_energy_eV": {"r2SCAN": -0.004, "HSE06": -0.003, "PBEsol": -0.004}, "r2SCAN": {"without_the_guest": {"stacking": "hexagonal", "neighbours_ang": "3 In at 2.654, 1 In at 2.662"}, "neighbours_ang": "3 In at 2.788, 1 In at 2.798", "move_off_the_site_ang": 0.0, "bader_charge_e": -0.5, "gap_on_a_mesh_that_misses_the_band_edges_eV": 1.25}}, {"height_ang": -3.99, "segregation_energy_eV": {"r2SCAN": -0.002}, "r2SCAN": {"without_the_guest": {"stacking": "cubic", "neighbours_ang": "4 In at 2.656"}, "neighbours_ang": "4 In at 2.790", "move_off_the_site_ang": 0.01, "bader_charge_e": -0.5, "gap_on_a_mesh_that_misses_the_band_edges_eV": 1.25}}, {"height_ang": -11.07, "segregation_energy_eV": {"r2SCAN": 0.0}, "r2SCAN": {"without_the_guest": {"stacking": "cubic", "neighbours_ang": "4 In at 2.654"}, "neighbours_ang": "4 In at 2.788", "move_off_the_site_ang": 0.0, "bader_charge_e": -0.5, "gap_on_a_mesh_that_misses_the_band_edges_eV": 1.28}}, {"height_ang": 13.72, "role": "the reference", "stands_at_eV": 0.0, "r2SCAN": {"without_the_guest": {"stacking": "cubic", "neighbours_ang": "4 In at 2.654"}, "neighbours_ang": "4 In at 2.789", "move_off_the_site_ang": 0.0, "bader_charge_e": -0.5, "gap_on_a_mesh_that_misses_the_band_edges_eV": 1.28}}], "change_in_the_fault's_energy_for_each_percent_of_those_sites_mJ_per_m2": {"about": "It's an estimate for dilute guests spread at random, with no segregation. One part sums the energies on the 3 atomic planes of As nearest the fault, and is uncertain by about 0.1, from the reference alone. The other is from the fault's own stress, as each per cent changes the lattice by +0.07%, taken as alike along all axes.", "r2SCAN": 0.1, "its_parts": {"from_the_sites": -0.1, "from_the_lattice": 0.2}}, "relaxation_volume_at_the_reference_from_the_cell's_pressure_r2SCAN_ang3": 12.0, "clean_fault_r2SCAN": {"energy_mJ_per_m2": 27.8, "expansion_along_the_normal_ang": 0.015, "volume_for_each_site_ang3": 28.82}, "perfect_crystal_r2SCAN": {"space_group": "F-43m (216)", "unstrained_cell_to_which_the_indices_refer": {"a_ang": 6.131, "b_ang": 6.131, "c_ang": 6.131, "alpha": 90.0, "beta": 90.0, "gamma": 90.0}, "bulk_modulus_at_fixed_shape_and_sites_GPa": 59, "unstrained_gap_on_its_own_denser_mesh_eV": 0.04}, "structures_r2SCAN": {"about": "The atoms are those nearest the guest, in Å from it, with z along the fault's normal.", "cell_ang": [[13.006, -7.509, 0.0], [0.0, 15.018, 0.0], [0.0, 0.0, 28.333]], "at_a_height_of_-0.44_ang": ["Sb 0.000 0.000 0.000", "In 2.276 1.315 0.939", "In -2.276 1.315 0.939", "In -0.001 -2.629 0.941", "In 0.003 0.002 -2.796", "As -2.185 -3.789 0.005", "As 2.185 -3.789 0.005", "As 4.375 0.003 0.005", "As -4.375 0.004 0.005", "As -2.189 3.788 0.005", "As 2.190 3.788 0.004", "As 0.002 -2.525 -3.585", "As -2.186 1.265 -3.585", "As 2.191 1.265 -3.585", "As 0.001 -2.525 3.592", "As -2.187 1.264 3.590", "As 2.189 1.264 3.590", "In 0.001 0.002 4.418"], "at_the_reference": ["Sb 0.000 0.000 0.000", "In 2.277 -1.314 0.930", "In -2.276 -1.316 0.929", "In 0.004 0.001 -2.789", "In 0.003 2.629 0.930", "As -4.372 0.000 -0.003", "As -2.185 3.787 -0.002", "As -2.184 -3.789 -0.004", "As 2.189 3.787 -0.003", "As 2.188 -3.787 -0.002", "As 4.375 0.000 -0.002", "As -2.185 -1.263 3.574", "As -2.186 1.264 -3.575", "As 0.002 2.526 3.575", "As 2.189 -1.262 3.576", "As 0.003 -2.526 -3.576", "As 2.192 1.264 -3.576"]}, "run_times": ["r²SCAN relaxation of the perfect crystal, in VASP (2 atoms): 139 s on 16 vCPUs (AMD EPYC).", "r²SCAN relaxation of a fault, with single points of it and of the perfect crystal, in VASP (16 atoms): 176 s on 32 vCPUs (AMD EPYC).", "a search of a guest's sites and forms on the learned potential PET-MAD (192 atoms): 117 s on 16 vCPUs (AMD EPYC).", "r²SCAN runs of the wide cell without a guest, in VASP, 2 runs (192 atoms): 929 to 2,440 s each on 32 vCPUs (AMD EPYC).", "r²SCAN relaxation and single point of a guest at one site, in VASP, 5 runs (192 atoms): 1,344 to 1,677 s each on 32 vCPUs (AMD EPYC).", "HSE06 single points on r²SCAN's structures, in VASP, 3 runs (192 atoms): 3,550 to 4,053 s each on 32 vCPUs (AMD EPYC).", "PBEsol search for the perfect crystal's volume, in VASP (2 atoms): 15 s on 16 vCPUs (AMD EPYC).", "PBEsol single points on r²SCAN's structures, in VASP, 3 runs (192 atoms): 256 to 345 s each on 32 vCPUs (AMD EPYC, Intel Xeon)."]}